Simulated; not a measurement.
{"title": "Diffusion of I through β-W, as an interstitial", "series": ["I in elemental metals, between the sites", "Light impurities in β-W, between the sites"], "method": "Plane-wave PAW DFT in VASP 6.6.1, in a neutral periodic cell of the ideal crystal, of fixed size, with no spin–orbit coupling. The supercells have no spin, though PBEsol tested the guest's main structures for a moment. The learned potentials PET-OMat-S 1.0 and PET-MAD-S 1.6 proposed structures and shaped the optimiser's steps, and give none of the values. r²SCAN relaxed them with quicker settings: a coarse 2×2×2 k-mesh, a smearing of 0.2 eV, a cutoff of 400 eV, and softer PAW datasets, some with fewer semicore shells. Those also gave the guest's force constants, by central differences with the host held still. Its final energies are single points at 500 eV, with the recommended or harder datasets, on a 4×4×4 mesh in the coarse mesh's density (Harris's energy), extrapolated from a smearing of 0.1 eV to none. For those each structure was given any symmetry that it had within 0.1 Å, and stretched to those datasets' lattice, which was relaxed at 800 eV. r²SCAN+rVV10, PBEsol and RPBE gave single points at those structures on the coarse mesh, stretched to each one's own lattice (for r²SCAN+rVV10 only to first order, by the pressure), and take r²SCAN's correction for the mesh and its force constants. Each relaxed its own gases and elements.", "search": "Between them the potentials found 13 forms and tried 76 paths. r²SCAN's runs on those that could matter numbered 14 for single points, 2 for relaxations and 2 for searches for saddles. Each new saddle that converged was followed down to its ends. Twenty random cases were searched again, harder and from another seed but with the same potentials. They gave no path that was over 0.02 eV (1%) lower. The guest may push out a host atom that stays near, but the crystal has no other defect. In a real film, grain boundaries are often much faster than the lattice.", "definitions": "A migration barrier is the highest saddle of the lowest path found on which the guest can travel without end in those directions, over its lowest form. Directions are on the conventional cell's three axes. The diffusivity is a lone interstitial's, from harmonic transition-state theory for each hop found, summed over the crystal's network of them. It counts only the guest's own vibrations, and leaves out the host's, tunnelling, recrossing, expansion, melting and changes of phase. The theory fails where a barrier is under a few kT, and an error of 0.1 eV is 0.75 decades at 400 °C. The activation energy and D₀ are those of the tangent to ln D against 1/kT. The permeability is the interstitials' steady flux times a film's thickness, with 1 bar of each named gas on one side and no guest on the other. It assumes a dilute solution, surfaces in equilibrium with the gases, and that no compound of the guest forms, so under a reactive gas it's only a coefficient, to be scaled down to the guest's real activity. A relaxation volume is the defect's swelling of the crystal at a fixed shape: the rise in the cell's pressure times its volume, over the bulk modulus for an even scaling of the perfect crystal. A free crystal's can differ much where the crystal is anisotropic or its atoms shift under pressure, and a small one even in sign. The strain energy is roughly what the even swelling would release, and hasn't been taken off.", "known_errors": "We found no sound measurement for this sort of guest and host, so these values are unchecked. In tests, a still finer mesh moved barriers by up to 0.04 eV (3%) in eight cases, harder datasets at 600 eV by up to 0.01 eV (1%) in six, and a self-consistent density by as much in five. The fine mesh's own correction can be 0.2 eV (about 10%), so the path that the coarse one chose may not be quite the lowest. The cell's size wasn't tested. Relaxation volumes come from the coarse mesh, and were up to 12% off for five interstitials, and probably about 20% for copper's vacancy, though one doubtful test gave 50%. A hop that seemed to lie well under the highest had only one single point, which can miss its top.", "doubts": ["Some of these results are doubtful; see the notes after them."], "host": {"name": "β-W", "structure": "A15 (the β phase)", "space_group": "Pm-3n (223)", "r²SCAN lattice constants, Å": [5.061, 5.061, 5.061], "r²SCAN bulk modulus, under a uniform stretch with no relaxation, GPa": 316, "supercell": "128 sites, about 14 Å or more from their images"}, "traps": "In r²SCAN, a vacancy binds this guest by 10.70 eV. With vacancies in equilibrium, r²SCAN has only about 10^-52 of the guests as interstitials at 400 °C. So a measured diffusivity would be that much lower, unless the guest moves faster with vacancies, which wasn't calculated. Such traps lower the effective diffusivity, but not the steady permeation by interstitials.", "values": {"migration barrier in all three dimensions, eV": {"static": {"r²SCAN": 0.76, "r²SCAN+rVV10": 0.77, "PBEsol": 0.81, "RPBE": 0.73}, "with zero-point energies": {"r²SCAN": 0.75, "r²SCAN+rVV10": 0.76, "PBEsol": 0.81, "RPBE": 0.73}}, "agreement": "r²SCAN, r²SCAN+rVV10, PBEsol and RPBE put the lowest static barrier from 0.73 to 0.81 eV, a spread of 11% of r²SCAN's value.", "diffusivity": {"log₁₀ D, with D in m²/s": {"100 °C": {"r²SCAN": -17.3, "r²SCAN+rVV10": -17.5, "PBEsol": -18.1, "RPBE": -16.9}, "400 °C": {"r²SCAN": -12.7, "r²SCAN+rVV10": -12.8, "PBEsol": -13.1, "RPBE": -12.5}, "800 °C": {"r²SCAN": -10.6, "r²SCAN+rVV10": -10.7, "PBEsol": -10.9, "RPBE": -10.5}}, "activation energy at 400 °C, eV": {"r²SCAN": 0.76, "r²SCAN+rVV10": 0.77, "PBEsol": 0.81, "RPBE": 0.73}, "log₁₀ D₀ at 400 °C, with D₀ in m²/s": {"r²SCAN": -7.0, "r²SCAN+rVV10": -7.0, "PBEsol": -7.1, "RPBE": -7.0}}, "log₁₀ of the permeability, in atoms m⁻¹ s⁻¹": {"under I₂": {"100 °C": {"r²SCAN": -157.2, "r²SCAN+rVV10": -155.3, "PBEsol": -144.8, "RPBE": -151.5}, "400 °C": {"r²SCAN": -79.6, "r²SCAN+rVV10": -78.6, "PBEsol": -72.7, "RPBE": -76.5}, "800 °C": {"r²SCAN": -43.6, "r²SCAN+rVV10": -42.9, "PBEsol": -39.3, "RPBE": -41.6}}, "under HI and H₂": {"100 °C": {"r²SCAN": -158.9, "r²SCAN+rVV10": -156.8, "PBEsol": -146.6, "RPBE": -152.7}, "400 °C": {"r²SCAN": -80.8, "r²SCAN+rVV10": -79.6, "PBEsol": -73.9, "RPBE": -77.4}, "800 °C": {"r²SCAN": -44.5, "r²SCAN+rVV10": -43.8, "PBEsol": -40.2, "RPBE": -42.3}}}}, "the lowest form, in r²SCAN": {"form": "The guest lies 0.92 Å from the nearest site, which is one of W. Site with no atom of its own within 0.7 Å: W (0.9 Å from the guest). An atom of W (2.4 Å from the guest) lies off the sites, or shares one.", "guest's nearest atoms' distances, Å": {"W": [2.42, 2.53, 2.53, 2.6, 2.6, 2.74, 2.74, 3.05, 3.05]}, "guest's Bader charge, e": -0.68, "guest's Bader volume, Å³": 18.4, "quanta of the guest's vibrations, meV": [20, 28, 35], "relaxation volume, Å³": 28.5, "strain energy of the fixed cell, eV": 0.39, "atoms around the guest (x y z from it, Å)": "W -1.71 0.00 -1.71; W 2.04 1.35 -0.67; W -0.67 -1.35 2.04; W 2.11 -1.37 0.66; W 0.66 1.37 2.11; W -0.68 2.55 -0.72; W -0.72 -2.55 -0.68; W 1.96 -1.29 -1.96; W -1.96 1.29 1.96"}, "the highest saddle for travel in all three dimensions, in r²SCAN": {"on a hop in which": "the guest moves 1.62 Å", "form": "The guest lies 1.19 Å from the nearest site, which is one of W. Site with no atom of its own within 0.7 Å: W (1.2 Å from the guest). An atom of W (2.3 Å from the guest) lies off the sites, or shares one.", "guest's nearest atoms' distances, Å": {"W": [2.31, 2.4, 2.5, 2.5, 2.81, 2.93, 2.99, 2.99, 2.99, 2.99]}, "guest's Bader charge, e": -0.64, "guest's Bader volume, Å³": 18.1, "quanta of the guest's vibrations across the path, meV": [26, 44], "relaxation volume, Å³": 29.6, "strain energy of the fixed cell, eV": 0.42, "atoms around the guest (x y z from it, Å)": "W 0.08 0.00 2.31; W 1.70 0.00 -1.69; W -1.24 1.37 -1.68; W -1.24 -1.37 -1.68; W -2.46 0.00 1.36; W 2.67 0.00 1.20; W -1.08 2.52 1.19; W -1.08 -2.52 1.19; W 1.47 2.60 -0.13; W 1.47 -2.60 -0.13"}, "path": {"about": "These hops can be repeated without end, with any steps between forms that differ by under 0.35 Å, which are taken to have no barrier and aren't listed. Energies here are r²SCAN's with the quicker settings, which can be 0.1 eV or more off, over form A, which is the lowest. A form with no energy wasn't fully relaxed in DFT, and its shape may be a learned potential's.", "forms": {"A": {"energy, eV": 0.0, "form": "The guest lies 0.92 Å from the nearest site, which is one of W. Site with no atom of its own within 0.7 Å: W (0.9 Å from the guest). An atom of W (2.4 Å from the guest) lies off the sites, or shares one.", "guest's nearest atoms' distances, Å": {"W": [2.42, 2.53, 2.53, 2.6, 2.6, 2.74, 2.74, 3.05, 3.05]}}, "B": {"energy, eV": null, "form": "The guest lies 1.5 Å from the nearest site, which is one of W. Site with no atom of its own within 0.7 Å: W (1.5 Å from the guest). An atom of W (2.4 Å from the guest) lies off the sites, or shares one.", "guest's nearest atoms' distances, Å": {"W": [2.38, 2.43, 2.43, 2.52, 2.54, 2.79, 2.93, 3.08]}}}, "hops": [{"from": "A", "to": "B", "top, eV": null, "note": "No saddle was shown to join these forms. The path is a learned potential's or a straight one, which DFT checked only by single points."}, {"from": "B", "to": "B", "in which": "the guest moves 1.62 Å", "top, eV": 0.76}, {"from": "B", "to": "A", "top, eV": null, "note": "No saddle was shown to join these forms. The path is a learned potential's or a straight one, which DFT checked only by single points."}]}, "notes_on_the_results": {"doubts": ["The fixed cell holds 0.39 eV of strain with the lowest interstitial, and in a larger one its energy would probably be lower by half of that or more.", "The fixed cell holds 0.42 eV of strain with the highest saddle, and in a larger one its energy would probably be lower by half of that or more."]}, "run_times": ["a perfect crystal, relaxed in r²SCAN in VASP, 3 runs (1 to 8 atoms): 75 to 435 s each on 32 vCPUs (AMD EPYC).", "a perfect crystal, relaxed in PBEsol in VASP, 2 runs (1 to 8 atoms): 55 to 154 s each on 32 vCPUs (AMD EPYC).", "a perfect crystal, relaxed in RPBE in VASP, 2 runs (1 to 8 atoms): 168 to 237 s each on 32 vCPUs (AMD EPYC, Intel Xeon).", "a perfect crystal, relaxed in r²SCAN+rVV10 in VASP, 2 runs (1 to 8 atoms): 73 to 271 s each on 32 vCPUs (AMD EPYC).", "a reference gas, relaxed in r²SCAN in VASP, with its vibrations, 3 runs (2 atoms): 191 to 381 s each on 16 vCPUs (AMD EPYC, Intel Xeon).", "a reference gas, relaxed in PBEsol in VASP, with its vibrations, 3 runs (2 atoms): 65 to 195 s each on 16 vCPUs (AMD EPYC).", "a reference gas, relaxed in RPBE in VASP, with its vibrations, 3 runs (2 atoms): 65 to 102 s each on 16 vCPUs (AMD EPYC).", "a reference gas, relaxed in r²SCAN+rVV10 in VASP, with its vibrations, 3 runs (2 atoms): 435 to 550 s each on 16 vCPUs (AMD EPYC, Intel Xeon).", "single points in r²SCAN and r²SCAN+rVV10 in VASP, with Bader charges by critic2, and r²SCAN's levels on the fine mesh, 4 runs (128 to 129 atoms): 5,396 to 10,125 s each on 32 vCPUs (AMD EPYC, Intel Xeon).", "a PBEsol single point in VASP, on the coarse mesh, 4 runs (128 to 129 atoms): 1,804 to 2,165 s each on 16 vCPUs (AMD EPYC, Intel Xeon).", "a RPBE single point in VASP, on the coarse mesh, 4 runs (128 to 129 atoms): 1,886 to 2,234 s each on 16 vCPUs (AMD EPYC, Intel Xeon).", "a search for forms and paths with the learned potential PET-OMat-S 1.0, which only proposes structures (129 atoms): 786 s on 8 vCPUs (AMD EPYC).", "a search for forms and paths with the learned potential PET-MAD-S 1.6, which only proposes structures (129 atoms): 1,516 s on 8 vCPUs (AMD EPYC).", "the choice of the next runs, with any further paths from the learned potential PET-OMat-S 1.0, 5 runs: 2 to 98 s each on 4 vCPUs (AMD EPYC, Intel Xeon).", "a r²SCAN single point in VASP, to screen a proposed structure, 14 runs (129 atoms): 1,650 to 2,934 s each on 16 vCPUs (AMD EPYC, Intel Xeon).", "a r²SCAN relaxation in VASP, with the guest's force constants, 2 runs (129 atoms): 7,875 to 13,367 s each on 32 vCPUs (AMD EPYC).", "a r²SCAN search for a saddle in VASP, with the guest's force constants and a descent to its ends, 2 runs (129 atoms): 18,218 to 35,692 s each on 32 vCPUs (AMD EPYC, Intel Xeon).", "PBEsol single points in VASP, with and without spin, 2 runs (129 atoms): 5,125 to 5,354 s each on 16 vCPUs (Intel Xeon)."]}